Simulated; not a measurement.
{"reaction": "Ir(cod)Cp + AlCl3 → Ir(cod)Cl + AlCpCl2", "what": "Exchange of ligands in the gas: Cp on Ir changes places with Cl on the Al of AlCl3.", "abbreviations": {"cod": "1,5-cyclooctadiene, C8H12", "Cp": "cyclopentadienyl, C5H5"}, "about": "One reaction of two uncharged molecules in the gas. The first is a precursor for atomic layer or chemical vapour deposition, a fragment of one or the product of its earlier exchanges, and the other a co-reactant, etchant, by-product or radical that it may meet. Such reactions run where doses overlap, and are only analogues of those on a surface. The reaction was listed by rule, so the same pair may react faster in another way, and its molecules may never have been made. Each is taken as a monomer, though some, such as BH3 and many of Al's, dimerise. Formulas show which atoms are joined, and no multiple bonds.", "method": {"program": "PySCF 2.15.1, in Gaussian basis sets with density fitting. Elements beyond Kr have scalar-relativistic core potentials, and lighter ones no relativity.", "search": "The learned potential OrbMol-v2 searched each molecule's shapes, conformers and spins. It sought the path from random guesses with the bonds half made, and by drawing the free molecules together, and followed each saddle down on both sides. Isomers of one complex are taken to interconvert freely.", "structures": "The lowest few forms of each molecule and the lowest path's saddles were relaxed in ωB97X-D3(BJ), in def2-TZVP with def2-SVP on C and H. So were that path's intermediates, and the reactants' complex and the deepest one where the potential binds them by over 34 kJ/mol, in one whole spin. That functional also gave the harmonic vibrations (by finite differences), the dipoles, the Mayer bond orders and the Hirshfeld charges, whose free atoms are spherical, spin-restricted Hartree–Fock ones.", "energies": "Single points on those structures in def2-TZVPD, with no counterpoise correction. ωB97M-V is the main method, and each molecule has the spin that is lowest in it. Open shells are unrestricted, and so is a singlet saddle, pair's complex or molecule with a partly filled d shell, where ωB97X-D3(BJ) finds that lower. Those states were tested for stability only in that functional, from which the others start. The d⁰ molecules of Cr, Ru and Os were tested too, unless a doubt says otherwise, but are taken as open shells only where all four functionals prefer that by 8 kJ/mol or more, since exact exchange favours it. Other singlet molecules are restricted and untested. r²SCAN has no exact exchange, and usually puts barriers too low. Spin–orbit coupling is left out, but for the levels of free O, OH and halogen atoms, which are from separate first-order PBE0 runs in our DFT code.", "thermal_terms": "Ideal gases at 1 bar, of rigid rotors with unscaled harmonic vibrations, each in one conformer. The entropy of modes under about 100 cm⁻¹ is damped by Grimme's formula. All the methods share these terms.", "rates": "Transition-state theory from the free reactants over each saddle, with Eckart's tunnelling. That is in series with their meeting, as hard spheres 5 Å across, and with the products' parting, by detailed balance with such a meeting (or for a single product, with its falling apart at kT/h). They're forward rates, in the limit of high pressure, with any complex in a steady state. An error of 10 kJ/mol changes one eightfold at 300 °C. The shared entropies' error can be tenfold too, and isn't in the spread."}, "known_errors": ["Against measurements on small molecules, ωB97M-V missed three of our five marks. Its reaction enthalpies are off by 7 kJ/mol on average (8%) in 27 cases with no transition metal, which passed, and by 20 (24%) in 14 with one, which missed. Its 16 rates of abstraction are off threefold on average, which passed. Its 12 other rates are off twentyfold, and their changes between like cases by 106%, which missed. The worst are its only two of transition metals: Ti(NMe2)4 with NH3 is ten million times too slow, for no known reason, and Fe(CO)4 with H2, which changes spin, 20,000 times too fast. Its 20 activation energies are off by 7 kJ/mol (42%), which missed. In that order CCSD(T), which lacks that Ti case, is off by 6%, 16%, elevenfold, eightfold and 21%. Four more cases have no calculated rate. Nearly all the rates are of silanes and germanes, and none is of Mo, W, Ru, Rh or Ir, nor of an exchange between centres, a silylation, an addition to an oxo or a transfer of O.", "In 47 random cases with a rate, most of them small, a separate search from other random starts gave one over ten times higher in 1 (2%), by 300,000 times, and over ten times lower in 2.", "DFT refines only the potential's lowest saddle for a stage, unless that fails. "], "molecules": {"Ir(cod)Cp": {"spin": "singlet", "reacting_bonds": ["Ir–C 2.19 Å, order 0.47; summed over that group's 5 donor atoms, 1.99"], "charges_e": ["Ir +0.19"], "dipole_D": 0.89, "symmetry_number": 1}, "AlCl3": {"spin": "singlet", "reacting_bonds": ["Al–Cl 2.07 Å, order 1.27"], "charges_e": ["Al +0.54"], "dipole_D": 0.0, "symmetry_number": 6}, "Ir(cod)Cl": {"spin": "singlet", "reacting_bonds": ["Ir–Cl 2.29 Å, order 0.84"], "charges_e": ["Ir +0.24"], "dipole_D": 4.66, "symmetry_number": 1}, "AlCpCl2": {"spin": "singlet", "reacting_bonds": ["Al–C 2.19 Å, order 0.47; summed over that group's 5 donor atoms, 2.18"], "charges_e": ["Al +0.46"], "dipole_D": 4.17, "symmetry_number": 1}}, "reaction_enthalpy_at_298_K_kJ_mol": {"ωB97M-V": 161.5, "PW6B95-D3(BJ)": 141.2, "PBE0-D3(BJ)": 145.5, "r²SCAN-D4": 139.6, "range": "21.9 kJ/mol, 15% of their mean size", "signs": "agree"}, "of_which_zero_point_kJ_mol": -0.9, "ωB97M-V_reaction_free_energy_at_1_bar_kJ_mol": {"100 °C": 148.3, "200 °C": 145.0, "300 °C": 141.6, "400 °C": 138.3}, "paths": [{"whole_spin": "singlet", "tries": 80, "path": "The lowest found. A lower one may exist.", "stages": [{"no_saddle_in_DFT": "The potential has one between the reactants' complex and an intermediate with both the old and the new bonds. DFT converged one from it, but its descents didn't reach those minima.", "electronic_energy_of_the_potentials_saddle_over_the_free_reactants_kJ_mol": {"ωB97M-V": 11.6, "PW6B95-D3(BJ)": 1.5, "PBE0-D3(BJ)": -1.1, "r²SCAN-D4": -6.9, "range": "18.5 kJ/mol, of values near zero", "signs": "differ"}}, {"no_barrier": "On the potential the free products can fall together into an intermediate with both the old and the new bonds with no barrier. ωB97X-D3(BJ) single points at 21 places on that approach, from +5 to -205 kJ/mol over those molecules in their lowest spins, show none over 4 kJ/mol, though one between two of them wouldn't show, and that functional and basis tend to bind more than ωB97M-V does."}], "lowest_complexes_found": [{"what": "the reactants' complex", "enthalpy_over_the_free_reactants_at_298_K_kJ_mol": {"ωB97M-V": -68.6, "PW6B95-D3(BJ)": -72.0, "PBE0-D3(BJ)": -74.9, "r²SCAN-D4": -74.5, "range": "6.3 kJ/mol, 9% of their mean size", "signs": "agree"}, "entropy_at_298_K_J_mol_K": -176.8, "parting": ["Ir–C 2.21 Å, order 0.44; summed over that group's 5 donor atoms, 1.87", "Al–Cl 2.10 Å, order 1.16"], "forming": ["Ir–Cl 5.15 Å, order 0.00", "Al–C 2.19 Å, order 0.42; summed over that group's 5 donor atoms, 0.53"], "charge_on_the_first_reactants_atoms_e": 0.35}, {"what": "an intermediate with both the old and the new bonds", "enthalpy_over_the_free_reactants_at_298_K_kJ_mol": {"ωB97M-V": -22.9, "PW6B95-D3(BJ)": -32.4, "PBE0-D3(BJ)": -33.2, "r²SCAN-D4": -38.8, "range": "15.9 kJ/mol, 50% of their mean size", "signs": "agree"}, "entropy_at_298_K_J_mol_K": -180.7, "parting": ["Ir–C 2.34 Å, order 0.38; summed over that group's 5 donor atoms, 0.70", "Al–Cl 2.20 Å, order 0.82"], "forming": ["Ir–Cl 2.42 Å, order 0.41", "Al–C 2.03 Å, order 0.70; summed over that group's 5 donor atoms, 0.93"], "charge_on_the_first_reactants_atoms_e": 0.2}]}], "rates": {"no_saddle": "The methods enter only by the reaction's free energy, so their agreement says nothing of the rate's error.", "°C": [100, 200, 300, 400], "log10_rate_constant_cm3_per_molecule_and_s": {"ωB97M-V": [-30.4, -25.6, -22.5, -20.3], "PW6B95-D3(BJ)": [-27.6, -23.4, -20.6, -18.7], "PBE0-D3(BJ)": [-28.2, -23.9, -21.0, -19.0], "r²SCAN-D4": [-27.4, -23.2, -20.5, -18.6], "range": [3.0, 2.4, 2.0, 1.7]}, "ωB97M-V_log10_chance_per_collision": [-20.8, -16.0, -12.9, -10.8], "ωB97M-V_limited_at_300_°C_by": "the products' parting, so this is only a ceiling, and the need to line up can make the real rate far lower"}, "doubts": ["Some of these results are doubtful; see the notes after them."], "notes_on_the_results": {"doubts": ["A stage of the singlet path has no saddle in DFT, and its rate takes that stage to be no bottleneck."]}, "run_times": ["search over shapes, conformers and spins, with the learned potential OrbMol-v2 (31 atoms): 260 s on 16 vCPUs (AMD EPYC).", "ωB97X-D3(BJ) relaxations and vibrations, and single points in four functionals, in PySCF (31 atoms): 3,914 s on 16 vCPUs (AMD EPYC).", "search over shapes, conformers and spins, with the learned potential OrbMol-v2, 3 runs (4 to 22 atoms): 13 to 49 s each on 4 vCPUs (AMD EPYC, Intel Xeon).", "ωB97X-D3(BJ) relaxations and vibrations, and single points in four functionals, in PySCF (4 atoms): 68 s on 4 vCPUs (AMD EPYC).", "ωB97X-D3(BJ) relaxations and vibrations, and single points in four functionals, in PySCF, 2 runs (13 to 22 atoms): 547 to 1,727 s each on 8 vCPUs (AMD EPYC).", "search for a reaction's path, with the learned potential OrbMol-v2 (35 atoms): 1,726 s on 16 vCPUs (AMD EPYC).", "ωB97X-D3(BJ) saddle search and vibrations, and single points in four functionals, in PySCF (35 atoms): 45,630 s on 32 vCPUs (Intel Xeon).", "ωB97X-D3(BJ) single points along a path, in PySCF (35 atoms): 2,646 s on 32 vCPUs (AMD EPYC).", "ωB97X-D3(BJ) relaxation of a complex, its vibrations, and single points in four functionals, in PySCF, 2 runs (35 atoms): 7,702 to 8,784 s each on 32 vCPUs (AMD EPYC, Intel Xeon)."]}